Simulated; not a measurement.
{"series": "Ta clusters on bare Ge(100), with buckled dimers (p(2×2))", "what_changes": "the number of atoms", "about": "These values are gathered from the members' own records, and the series may have further members that aren't given here. A pair of members is compared in the methods that have both. The methods disagree on it if two put it in opposite orders, each by more than any stated margin, and it's otherwise too close to tell if one is within that margin. Signs are counted likewise. A percentage is null where the mean size is within the margin. Agreement between methods doesn't show that they're right.", "quantities": [{"quantity": "energy per atom over the bulk metal, in eV", "methods_and_checks": ["Slab DFT in our DFT code, on the lowest flat and heaped clusters that a search with learned potentials and DFT found. Each semilocal method relaxed those, and any hybrid's or VASP's values are single points. A positive binding is a gain. One that breaks or much stretches a bond of the slab counts as reacted, and is used only where no other was found, or where most clusters react. A cluster is heaped if an atom sits on top of others, or stands over 1.2 Å above one and clearly further from the slab, so an upright one counts. Any other is called flat, and can be tilted, puckered or even three-dimensional. Either may be a saddle. This method missed our own marks against measurements. In r²SCAN+rVV10, dimers' binding on metals had a median error of 47% (0.09 eV; always guessing the measured median gives 34%), too strong in 6 of 14, with the right sign in 10 of 11 changes over 0.1 eV. Lone atoms' binding, nearly all on metals, had a median error of 26% (0.53 eV; always guessing the measured median gives 15%), too strong in 21 of 26, with the right sign in 48 of 62 changes over 0.1 eV. Whether the flat cluster of six is the lower gave the observed wetting in 50 of 59 pairs, and wrongly said 'wets' in 9 and 'does not wet' in 0, while guessing that metals alone are wetted gets 50. No nitride, silica or passivated face was among these. The search can miss a form's lowest cluster, and the slab, its mesh or a sheet's cell can be too small. A search of twice the effort from another seed, on 25 random pairs whose surface mostly stays intact, ended over 0.1 eV lower for 8 of 129 structures and as much higher for 1 (by at most 1.2 eV, or 11% of that one's binding against free atoms). It found 6 forms that the first hadn't, and missed 3. With a denser mesh (and a metal one layer thicker) or a wider sheet, the binding per atom of 12 clusters of four against free atoms moved by at most 0.09 eV (2%). Heaped less flat moved by at most 0.11 eV (10% of its mean size), but for one case whose new search missed the lowest heap, by 2.0 eV."], "members": [{"member": "2 atoms", "note": "The cluster that the energies use lies wholly beneath the slab's top layer, so they say nothing of how the metal binds to this surface or wets it. The surface reacts, and a lower structure may well have been missed.", "r²SCAN+rVV10": 1.16, "PBEsol": 0.94, "rev-vdW-DF2": 0.95}, {"member": "3 atoms", "note": "The cluster that the energies use lies wholly beneath the slab's top layer, so they say nothing of how the metal binds to this surface or wets it. The surface reacts, and a lower structure may well have been missed.", "r²SCAN+rVV10": 0.87, "PBEsol": 0.74, "rev-vdW-DF2": 0.81}], "agreement": {"margin": 0.04, "all methods": {"on_each_member's_sign": {"agree": 2, "disagree": 0}, "on_each_pair's_order": {"agree": 1, "disagree": 0}}, "PBEsol against r²SCAN+rVV10": {"on_each_member's_sign": {"agree": 2, "disagree": 0}, "on_each_pair's_order": {"agree": 1, "disagree": 0}, "mean_difference": -0.175, "mean_absolute_difference_as_percent_of_the_mean_size": 17.2, "mean_absolute_difference_in_changes_between_members_as_percent_of_their_mean_size": 31.0}, "rev-vdW-DF2 against r²SCAN+rVV10": {"on_each_member's_sign": {"agree": 2, "disagree": 0}, "on_each_pair's_order": {"agree": 1, "disagree": 0}, "mean_difference": -0.135, "mean_absolute_difference_as_percent_of_the_mean_size": 13.3, "mean_absolute_difference_in_changes_between_members_as_percent_of_their_mean_size": 51.7}}}]}